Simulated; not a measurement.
{"formula": "KGd(SO4)2", "space_group": "P-1", "property": "magnetic ground state among collinear orders", "method": {"name": "r²SCAN", "program": "dft", "known_error": "On compounds whose moments are Gd's in our tests, it told rightly whether a magnet has a net moment or is an antiferromagnet in 74 of 88, and gave a net moment to 14 of the 68 antiferromagnets. Its competing phases and elements may have used any of our builds. Put on one zero, their energies agreed within 0.13 meV per atom in nine of ten, but about one magnetic run in fifty ended in another state."}, "notes": ["The moments are spins alone, and a site's is that within a sphere whose radius is about 0.4 of its atom's shortest bond.", "The gap in r²SCAN is typically 20 to 30% too narrow, by our tests."], "caution": "Some of these results are doubtful; see the notes after them.", "values": {"magnetic_order": "ferromagnetic", "kind_of_order_is_decided_in_this_method": false, "net_moment_μB_per_formula_unit": 7.0, "magnetisation_T": 0.5, "site_moments_μB": {"Gd": 6.88}, "list_of_orders": [{"order": "spins opposed in all of the Gd–Gd pairs at 5.45 Å, none at 5.60 Å and none at 5.63 Å", "energy_meV_per_magnetic_atom": -0.1}, {"order": "spins opposed in all of the Gd–Gd pairs at 5.45 Å, all at 5.60 Å and none at 5.63 Å", "energy_meV_per_magnetic_atom": -0.1}, {"order": "spins opposed in all of the Gd–Gd pairs at 5.45 Å, none at 5.60 Å and all at 5.63 Å", "energy_meV_per_magnetic_atom": -0.1}, {"order": "spins opposed in all of the Gd–Gd pairs at 5.45 Å, all at 5.60 Å and all at 5.63 Å", "energy_meV_per_magnetic_atom": -0.1}, {"order": "parallel spins", "energy_meV_per_magnetic_atom": 0}]}, "structure": {"cell": {"a": 5.453, "b": 6.844, "c": 8.771, "alpha": 97.27, "beta": 92.52, "gamma": 89.27}, "sites": [["K", "2i", 0.2521, 0.338, 0.2999], ["Gd", "2i", 0.2108, 0.1939, 0.7759], ["S", "2i", 0.2553, 0.822, 0.434], ["S", "2i", 0.2628, 0.7228, 0.9476], ["O", "2i", 0.041, 0.6873, 0.4282], ["O", "2i", 0.1059, 0.677, 0.0711], ["O", "2i", 0.1876, 0.9652, 0.3265], ["O", "2i", 0.1729, 0.9051, 0.8904], ["O", "2i", 0.254, 0.5603, 0.8195], ["O", "2i", 0.3068, 0.9169, 0.5914], ["O", "2i", 0.4742, 0.7048, 0.3818], ["O", "2i", 0.48, 0.2503, 0.9919]], "relaxed_in": "r²SCAN", "starting_structure": "a guess, made by putting other elements into another crystal's structure, and relaxing or resizing it with learned potentials"}, "ground_state": {"method": "r²SCAN", "program": "dft", "energy_above_hull_meV_per_atom": 0}, "notes_on_the_results": {"notes": ["By their coarse meshes of k-points, the list's energies can be several meV off.", "The lowest orders that were compared lie within 1 meV per magnetic atom of each other, so in this method the crystal would order only below about 10 K, if at all, unless other pairs of spins couple more strongly.", "The magnetic order is undecided, since the lowest states are too close to rank with confidence. One of them has opposed spins and no net moment, and the values are for another.", "No state is clearly lower than this one, of those found from 16 collinear starts. The list's distances and energies, per Gd, are from rougher runs with fewer k-points, on the structure relaxed from parallel spins. With the two compared states relaxed and with the full k-points, the lowest of them lies 0.1 meV per Gd below this state, which is too little to count. The list leaves out further states, from −0.1 up."]}}